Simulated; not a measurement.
{"material": "F-43m InAs(110) on Imma Zn₂SnO₄(010) [spinel (110)]", "family": "junctions of semiconductors and insulators", "design": {"substrate": "Zn2SnO4", "film": "InAs", "fit": 1}, "method": "One abrupt interface between two stoichiometric slabs in vacuum, at 0 K, with the film strained to the substrate. Indices are on the axes of each space group's standard setting. Each crystal was relaxed beforehand in r²SCAN+rVV10 in VASP. The learned potential PET-MAD ranked its faces and endings, and with D3 chose the arrangement, and but for magnetic metals and some other magnets set the film's thinning and inner displacements and each slab's far face, which DFT holds as they are. r²SCAN+rVV10 in our DFT code (PAW, 480 eV, dipole correction) relaxed up to 6 Å on each side of the interface, and the same atoms of each slab alone, for up to three pairs of endings. The values are those of the pair with the highest work of separation less the cost of its two cuts, which is the potential's less what the bare slabs gain in DFT. Band edges are those of the unstrained bulk crystals in HSE06, plus any spin–orbit shift from r²SCAN in VASP, lined up by the atoms' potentials in each slab's middle, and followed to the interface along any field there.", "check_against_measurements": {"summary": "The valence offsets were compared with published measurements on 103 pairs, whatever face was measured, and the conduction offsets on 40, many of them derived from measured gaps. They were 0.91 and 0.93 eV off (root mean square). Half of the valence offsets were within 0.38 eV, but 19 missed by over 1 eV, and the worst by 3.9 eV. Sorted afterwards, those with a face that is said to be made neutral by a partly filled plane, or with a warning of a field, did no better than predicting no change, and those with a gap of over 6 eV were about 1.2 eV off. The work and the dipole are unchecked. About a fifth of the library was added after this comparison: most of its magnets, ordered alloys and semimetals, every crystal of over 24 atoms, and those with Pr, Nd or a noble gas.", "properties": {"valence offset": {"bar": "missed, with a mean error in a change of 0.92 eV, against a bar of 0.35 and 1.76 for predicting no change", "least_change_taken_as_resolved": "0.95 eV"}, "conduction offset": {"bar": "missed, with a mean error in a change of 0.70 eV, against a bar of 0.35 and 1.42 for predicting no change", "least_change_taken_as_resolved": "0.95 eV"}}}, "known_limit": "Our DFT code often warns that a k-mesh, which is shifted off Γ, lacks the crystal's symmetry. For 107 bulk crystals with that warning, the HSE06 gaps were within 0.1 eV of VASP's. Its effect on the slabs is untested.", "warnings": ["Zn₂SnO₄ is a small ordered cell, which stands for a crystal whose mixed atoms are usually disordered. Its gap and band edges may differ from a random one's by a few tenths of an eV.", "Nothing tests how far the two crystals would react in time, or whether this interface could be grown. Other faces, endings or oxygen contents can give very different values."], "caution": "Some of these results are doubtful; see the notes after them.", "substrate": {"formula": "Zn2SnO4", "space_group": "Imma", "lattice_lengths_A": [5.984, 6.236, 8.66], "face": "(010)", "cells_in_the_ending": 1, "outer_planes_before_relaxing": "Sn₂O₄, Zn₄O₄ at 1.7 Å", "on_the_relaxed_bare_face": "each element's outermost atom lies at a depth of 0.0 Å for O, 0.2 Å for Sn and 1.5 Å for Zn", "hse06_gap_eV": 2.82, "r2scan_rvv10_gap_without_spin_orbit_coupling_eV": 1.53, "spin_orbit_coupling_included": true, "bare_ionisation_energy_eV": 7.07, "bare_electron_affinity_eV": 4.26}, "film": {"formula": "InAs", "space_group": "F-43m", "lattice_lengths_A": [6.088, 6.088, 6.088], "face": "(110)", "cells_in_the_ending": 1, "outer_planes_before_relaxing": "InAs, InAs at 2.2 Å", "on_the_relaxed_bare_face": "each element's outermost atom lies at a depth of 0.0 Å for As and 0.7 Å for In", "note": "The lattice lengths are the unstrained crystal's, and the bare levels the strained film's.", "hse06_gap_eV": 0.29, "r2scan_rvv10_gap_without_spin_orbit_coupling_eV": 0.12, "spin_orbit_coupling_included": true, "bare_ionisation_energy_eV": 5.13, "bare_electron_affinity_eV": 4.84}, "fit": "2 cells of InAs(110) on 1 of Zn₂SnO₄(010), with [001] along [100], in 51.8 Å² and 156 atoms; the film is strained by +0.6% and −1.7% in the plane and +0.7% along its normal", "values": {"valence_offset_eV": 2.0, "conduction_offset_eV": -0.53, "work_of_separation_J_per_m2": 1.58, "shortest_distance_across_A": 2.11, "interface_dipole_eV": 0.05, "alignment": "straddling (type I), with the lower conduction edge in InAs and the higher valence edge in InAs"}, "standard_errors": {}, "definitions": {"valence_offset_eV": "The film's valence edge less the substrate's.", "conduction_offset_eV": "The film's conduction edge less the substrate's.", "work_of_separation_J_per_m2": "The energy to part the interface into two relaxed slabs, with the film still strained.", "shortest_distance_across_A": "The shortest distance between an atom of the substrate and one of the film.", "interface_dipole_eV": "How far joining raises the film's levels against the substrate's, from where a common vacuum level puts them."}, "search": ["the learned potential PET-MAD, with D3's dispersion, relaxed 32 placings of 2 pairs of endings, and has a work of separation of 1.55 J/m² for this one", "Zn₂SnO₄ ends, before relaxing and in one cell of its face, in Sn₂O₄, Zn₄O₄ at 1.7 Å", "InAs ends, before relaxing and in one cell of its face, in InAs, InAs at 2.2 Å", "Zn₂SnO₄'s indices are on its ordered cell's axes, and its (010) is the (110) face of its parent spinel"], "other_endings": ["in the same DFT with Zn₂SnO₄ ending in Zn₄O₄, Sn₂O₄ at 1.6 Å, which ranks 0.61 J/m² behind: valence offset +1.92 eV, conduction offset −0.60 eV, dipole −0.10 eV and work of separation 0.98 J/m², with a bare ionisation energy of 7.15 eV for Zn₂SnO₄ and In–O nearest across (its joined cell's furthest atom, of Zn, moved 0.70 Å)"], "bonding": "shortest distance across 2.11 Å (In–O, the film's atom first); contacts within 1.17 times their covalent radii and 0.7 Å of both atoms' shortest: In–O 7.7 per nm² at 2.11–2.30 Å, As–Sn 3.9 per nm² at 2.53–2.61 Å", "structure": {"cell_A": [[5.984, 0.0, 0.0], [0.0, 8.66, 0.0], [0.0, 0.0, 60.48]], "symbols": "Zn Zn Zn Zn O O O O O O Sn Sn O O Zn Zn Zn Zn O O O O O O Sn Sn O O Zn Zn Zn Zn O O O O O O Sn Sn O O Zn Zn Zn Zn O O O O O O Sn Sn O O Zn Zn Zn Zn O O O O O O Sn Sn O O Zn Zn Zn Zn O O O O O O Sn Sn O O Zn Zn Zn Zn O O O O O O Sn Sn O O Zn Zn Zn Zn O O O O O O Sn Sn O O In As In As In As In As In As In As In As In As In As In As In As In As In As In As In As In As In As In As In As In As In As In As", "substrate_atoms": 112, "positions_from_the_learned_potential_A": [[1.5, 6.5, 6.91], [4.49, 6.49, 6.91], [0.0, 3.57, 7.1], [2.99, 0.75, 7.1], [1.45, 8.42, 6.67], [1.54, 4.57, 6.67], [4.53, 8.42, 6.67], [4.45, 4.57, 6.67], [2.99, 6.36, 8.22], [0.0, 6.63, 8.22], [2.99, 4.29, 8.06], [0.0, 0.03, 8.06], [2.99, 2.26, 8.25], [5.98, 2.07, 8.25], [4.49, 2.16, 9.76], [1.5, 2.16, 9.76], [2.99, 7.51, 9.79], [0.0, 5.48, 9.79], [4.38, 4.27, 9.71], [4.59, 0.06, 9.71], [1.6, 4.27, 9.71], [1.39, 0.06, 9.71], [5.98, 2.04, 11.19], [2.99, 2.29, 11.19], [0.0, 0.0, 11.27], [2.99, 4.33, 11.27], [0.0, 6.62, 11.37], [2.99, 6.37, 11.37], [1.5, 6.49, 12.83], [4.49, 6.49, 12.83], [0.0, 3.11, 12.83], [2.99, 1.22, 12.83], [1.4, 8.65, 12.83], [1.59, 4.34, 12.83], [4.59, 8.65, 12.83], [4.39, 4.34, 12.83], [2.99, 6.37, 14.28], [5.98, 6.62, 14.28], [2.99, 4.33, 14.38], [5.98, 0.0, 14.38], [2.99, 2.29, 14.49], [5.98, 2.04, 14.49], [4.49, 2.16, 15.94], [1.5, 2.16, 15.94], [2.99, 7.44, 15.94], [0.0, 5.55, 15.94], [4.39, 4.32, 15.94], [4.59, 0.01, 15.94], [1.59, 4.32, 15.94], [1.4, 0.01, 15.94], [0.0, 2.04, 17.4], [2.99, 2.29, 17.4], [0.0, 0.0, 17.5], [2.99, 4.33, 17.5], [5.98, 6.62, 17.61], [2.99, 6.37, 17.61], [1.5, 6.49, 19.06], [4.49, 6.49, 19.06], [5.98, 3.11, 19.06], [2.99, 1.22, 19.06], [1.4, 8.65, 19.06], [1.59, 4.34, 19.06], [4.59, 8.65, 19.06], [4.39, 4.34, 19.06], [2.99, 6.37, 20.52], [5.98, 6.62, 20.52], [2.99, 4.33, 20.62], [0.0, 0.0, 20.62], [2.99, 2.29, 20.73], [0.0, 2.04, 20.73], [4.49, 2.16, 22.18], [1.5, 2.16, 22.18], [2.99, 7.44, 22.18], [0.0, 5.55, 22.18], [4.39, 4.32, 22.18], [4.59, 0.01, 22.18], [1.59, 4.32, 22.18], [1.4, 0.01, 22.18], [0.0, 2.04, 23.63], [2.99, 2.29, 23.63], [0.0, 0.0, 23.74], [2.99, 4.33, 23.74], [0.0, 6.62, 23.84], [2.99, 6.37, 23.84], [1.52, 6.51, 25.28], [4.49, 6.49, 25.26], [0.01, 3.13, 25.27], [3.0, 1.24, 25.31], [1.41, 0.01, 25.29], [1.62, 4.33, 25.34], [4.58, 0.0, 25.3], [4.4, 4.33, 25.27], [3.01, 6.37, 26.76], [0.02, 6.66, 26.66], [3.05, 4.33, 26.89], [0.0, 0.01, 26.83], [3.0, 2.26, 27.05], [5.98, 2.03, 26.91], [4.53, 2.32, 28.46], [1.46, 2.19, 28.31], [3.15, 7.35, 28.44], [5.88, 5.52, 28.21], [4.46, 4.29, 28.27], [4.7, 8.59, 28.49], [1.54, 4.29, 28.39], [1.57, 8.65, 28.36], [0.05, 1.93, 29.76], [3.23, 2.82, 30.28], [0.29, 8.5, 29.9], [2.15, 4.54, 30.28], [0.19, 6.46, 29.89], [3.2, 6.26, 30.2], [5.19, 6.45, 53.08], [0.49, 8.62, 53.81], [1.75, 8.62, 51.48], [3.25, 6.45, 51.36], [4.78, 6.45, 49.19], [0.3, 8.61, 49.25], [1.76, 8.61, 47.06], [3.26, 6.44, 47.06], [4.76, 2.11, 44.89], [0.27, 8.61, 44.89], [1.76, 8.61, 42.72], [3.26, 2.11, 42.72], [4.76, 6.44, 40.56], [0.27, 8.61, 40.56], [1.76, 8.61, 38.39], [3.26, 6.44, 38.39], [4.72, 6.5, 36.17], [0.29, 8.61, 36.22], [1.87, 8.62, 34.1], [3.26, 6.39, 33.97], [4.77, 6.31, 31.65], [5.8, 8.64, 32.38], [5.19, 2.12, 53.08], [0.49, 4.29, 53.81], [1.75, 4.29, 51.48], [3.25, 2.12, 51.36], [4.78, 2.12, 49.19], [0.3, 4.28, 49.25], [1.76, 4.28, 47.06], [3.26, 2.11, 47.06], [4.76, 6.44, 44.89], [0.27, 4.28, 44.89], [1.76, 4.28, 42.72], [3.26, 6.44, 42.72], [4.76, 2.11, 40.56], [0.27, 4.28, 40.56], [1.76, 4.28, 38.39], [3.26, 2.11, 38.39], [4.72, 2.07, 36.18], [0.15, 4.28, 36.34], [1.81, 4.28, 34.37], [3.28, 2.17, 33.98], [4.76, 2.32, 31.64], [0.38, 4.31, 32.17]], "relaxed_positions_A": [[1.5, 6.5, 6.91], [4.49, 6.49, 6.91], [0.0, 3.57, 7.1], [2.99, 0.75, 7.1], [1.45, 8.42, 6.67], [1.54, 4.57, 6.67], [4.53, 8.42, 6.67], [4.45, 4.57, 6.67], [2.99, 6.36, 8.22], [0.0, 6.63, 8.22], [2.99, 4.29, 8.06], [0.0, 0.03, 8.06], [2.99, 2.26, 8.25], [5.98, 2.07, 8.25], [4.49, 2.16, 9.76], [1.5, 2.16, 9.76], [2.99, 7.51, 9.79], [0.0, 5.48, 9.79], [4.38, 4.27, 9.71], [4.59, 0.06, 9.71], [1.6, 4.27, 9.71], [1.39, 0.06, 9.71], [5.98, 2.04, 11.19], [2.99, 2.29, 11.19], [0.0, 0.0, 11.27], [2.99, 4.33, 11.27], [0.0, 6.62, 11.37], [2.99, 6.37, 11.37], [1.5, 6.49, 12.83], [4.49, 6.49, 12.83], [0.0, 3.11, 12.83], [2.99, 1.22, 12.83], [1.4, 8.65, 12.83], [1.59, 4.34, 12.83], [4.59, 8.65, 12.83], [4.39, 4.34, 12.83], [2.99, 6.37, 14.28], [5.98, 6.62, 14.28], [2.99, 4.33, 14.38], [5.98, 0.0, 14.38], [2.99, 2.29, 14.49], [5.98, 2.04, 14.49], [4.49, 2.16, 15.94], [1.5, 2.16, 15.94], [2.99, 7.44, 15.94], [0.0, 5.55, 15.94], [4.39, 4.32, 15.94], [4.59, 0.01, 15.94], [1.59, 4.32, 15.94], [1.4, 0.01, 15.94], [0.0, 2.04, 17.4], [2.99, 2.29, 17.4], [0.0, 0.0, 17.5], [2.99, 4.33, 17.5], [5.98, 6.62, 17.61], [2.99, 6.37, 17.61], [1.5, 6.49, 19.06], [4.49, 6.49, 19.06], [5.98, 3.11, 19.06], [2.99, 1.22, 19.06], [1.4, 8.65, 19.06], [1.59, 4.34, 19.06], [4.59, 8.65, 19.06], [4.39, 4.34, 19.06], [2.99, 6.37, 20.52], [5.98, 6.62, 20.52], [2.99, 4.33, 20.62], [0.0, 0.0, 20.62], [2.99, 2.29, 20.73], [0.0, 2.04, 20.73], [4.49, 2.16, 22.18], [1.5, 2.16, 22.18], [2.99, 7.44, 22.18], [0.0, 5.55, 22.18], [4.39, 4.32, 22.18], [4.59, 0.01, 22.18], [1.59, 4.32, 22.18], [1.4, 0.01, 22.18], [0.0, 2.04, 23.63], [2.99, 2.29, 23.63], [0.0, 0.0, 23.74], [2.99, 4.33, 23.74], [0.0, 6.62, 23.84], [2.99, 6.37, 23.84], [1.53, 6.5, 25.28], [4.49, 6.5, 25.27], [0.01, 3.13, 25.27], [3.0, 1.24, 25.31], [1.41, 0.01, 25.28], [1.63, 4.33, 25.33], [4.58, 0.0, 25.3], [4.4, 4.33, 25.27], [3.01, 6.36, 26.76], [0.02, 6.66, 26.66], [3.04, 4.33, 26.89], [0.01, 0.02, 26.84], [3.01, 2.26, 27.05], [5.99, 2.03, 26.91], [4.55, 2.33, 28.46], [1.47, 2.19, 28.32], [3.15, 7.35, 28.43], [5.89, 5.52, 28.2], [4.46, 4.3, 28.27], [4.72, 8.57, 28.49], [1.54, 4.29, 28.38], [1.58, 8.65, 28.35], [0.05, 1.92, 29.75], [3.21, 2.82, 30.27], [0.29, 8.5, 29.9], [2.14, 4.56, 30.28], [0.22, 6.46, 29.87], [3.2, 6.26, 30.19], [5.17, 6.46, 53.1], [0.46, 8.62, 53.83], [1.73, 8.62, 51.5], [3.23, 6.46, 51.38], [4.75, 6.45, 49.21], [0.27, 8.62, 49.27], [1.74, 8.61, 47.08], [3.24, 6.45, 47.08], [4.73, 2.12, 44.91], [0.24, 8.61, 44.91], [1.74, 8.61, 42.75], [3.24, 2.12, 42.75], [4.73, 6.45, 40.58], [0.24, 8.61, 40.58], [1.74, 8.61, 38.41], [3.24, 6.45, 38.41], [4.69, 6.5, 36.19], [0.28, 8.61, 36.23], [1.86, 8.62, 34.09], [3.26, 6.38, 33.96], [4.79, 6.29, 31.63], [5.77, 8.64, 32.38], [5.17, 2.13, 53.1], [0.46, 4.29, 53.83], [1.73, 4.29, 51.5], [3.23, 2.13, 51.38], [4.75, 2.12, 49.21], [0.27, 4.29, 49.27], [1.74, 4.28, 47.08], [3.24, 2.12, 47.08], [4.73, 6.45, 44.91], [0.24, 4.28, 44.91], [1.74, 4.28, 42.75], [3.24, 6.45, 42.75], [4.73, 2.12, 40.58], [0.24, 4.28, 40.58], [1.74, 4.28, 38.41], [3.24, 2.12, 38.41], [4.7, 2.06, 36.2], [0.11, 4.28, 36.37], [1.78, 4.28, 34.41], [3.27, 2.18, 33.98], [4.75, 2.32, 31.62], [0.37, 4.29, 32.18]], "largest_force_eV_per_A": 0.044}, "notes_on_the_results": {"warnings": ["r²SCAN all but closes InAs's gap, so its edges are less sure."]}, "run_times": ["structure search with the learned potential PET-MAD and D3 (156 atoms): 445 s on 16 vCPUs (Intel Xeon).", "r²SCAN+rVV10 potentials and edges of a bulk crystal in our DFT code, 2 runs (2 to 14 atoms): 4 to 10 s each on 16 vCPUs (AMD EPYC).", "HSE06 band edges of a bulk crystal in our DFT code, 2 runs (2 to 14 atoms): 6 to 15 s each on 16 vCPUs (AMD EPYC).", "r²SCAN+rVV10 relaxation of a slab in our DFT code, 5 runs (44 to 156 atoms): 52 to 749 s each on 16 vCPUs (AMD EPYC).", "r²SCAN+rVV10 single point of a slab in our DFT code, 5 runs (44 to 156 atoms): 31 to 386 s each on 16 vCPUs (AMD EPYC, Intel Xeon)."]}